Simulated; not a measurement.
{"property": "how strain changes a point defect's energies", "host": "bixbyite Y2O3", "formula": "Y2O3", "defect": "N on a site of O paired with Si on a site of Y", "symbol": "N_O–Si_Y", "method": "Plane-wave PAW DFT, in a supercell of 160 sites with one k-point away from Γ, Gaussian smearing of 0.01 eV and no symmetry, at 0 K and without vibrations, dispersion or spin–orbit coupling. Each charge starts from its own lowest site, structure and spin, which a search of many sites, rebonded shapes and random moves had found in r²SCAN and HSE06, without strain and with an older build. HSE06 relaxed the atoms to 0.005 eV/Å without strain, and to 0.01 at each strain of the series. DD-r²SCAN and r²SCAN each moved the atoms again, without strain. Each method has its own lattice and elastic constants, and its cutoff's middle is 510 eV in HSE06, 570 eV in DD-r²SCAN and 570 eV in r²SCAN. DD-r²SCAN is a dielectric-dependent global hybrid on r²SCAN, whose 26.7% of exact exchange is the inverse of r²SCAN's optical permittivity. Each relaxed cell was searched for lower electronic states, with an open shell's net spin held. A strained one starts from the unstrained structure and magnetic order, so another form may come lower under strain. Dipoles come from the stress less the perfect supercell's, averaged over the defect's own symmetry. Charged formation energies have Kumagai and Oba's correction, with r²SCAN's static permittivity and its slope in the strain. Their dipoles take the band edge's own slope, in place of the program's estimated offset.", "known_error": "Against measurements, and as a share of their mean size, HSE06 missed the volumes of 12 dopants in Si, Ge, GaAs and diamond by 20% on average, the pressure shifts of 16 levels in Si, Ge, GaAs and InP by 19%, and the traceless dipoles of 6 defects in Si and diamond by 26%, with every clear sign right. Most of those levels' shifts are largely the band's own. No other host was checked, and so no oxide or nitride.", "definitions": "Strain and stress are positive in tension. The conventional cell's a lies along x and its b in the plane of x and y, and tensors are listed as xx, yy, zz, yz, xz and xy. The elastic dipole is minus the formation energy's slope in the strain, with the atoms' chemical potentials fixed. The relaxation volume is that energy's slope in the pressure, where 1 Å³ is 6.24 meV/GPa. It's the crystal's change of volume at a fixed number of sites. An atom's listed neighbours are only its nearest, and may leave out bonds that are over about a tenth longer. A charged defect's values depend on where its electrons go, and have the Fermi level tied to the valence band's top unless they name the conduction band. Where a strain splits either edge, dipoles and slopes take its mean, while the series takes the highest valence state and the lowest conduction one. Under biaxial strain the crystal is a film on the named plane with a free face, and under uniaxial stress a bar along the named direction with free sides, both by linear elasticity. Slopes are for the printed orientation under each equivalent plane or direction. The series takes at each sign the one that lowers the energy most, as if the defect could turn. Each charge is oriented and turned by itself, so the difference of two charges' printed slopes needn't be a level's. The values hold only for the printed form and its copies under the host's symmetry. Any form on an unlike site or along an unlike bond wasn't strained, though it can lie close in energy and have slopes of the other sign.", "notes": ["By the search it can also take the charge +2, +3, +4 and +5, at which it wasn't strained.", "All the methods share a supercell and k-point that needn't have the host's symmetry. Where an unpaired electron has nearly equal orbitals to choose from, that can pick one or turn the dipole."], "host_crystal": {"space_group": "Ia-3", "a_b_c_Å": {"HSE06": [10.587, 10.587, 10.587], "DD-r²SCAN": [10.566, 10.566, 10.566], "r²SCAN": [10.609, 10.609, 10.609]}, "volume_per_atom_Å3": {"HSE06": 14.83, "DD-r²SCAN": 14.75, "r²SCAN": 14.93}, "bulk_modulus_GPa": {"HSE06": 149, "DD-r²SCAN": 156, "r²SCAN": 149}, "elastic_constants_in_HSE06_GPa": {"C11": 226, "C12": 110, "C44": 76}, "band_gap_eV": {"HSE06": 5.69, "DD-r²SCAN": 6.87, "r²SCAN": 4.67}, "gap_under_pressure_meV_per_GPa": {"HSE06": 28.9, "DD-r²SCAN": 29.2, "r²SCAN": 27.2}, "dipole_to_add_per_unit_charge_for_the_conduction_band_in_HSE06_eV": [4.3, 4.3, 4.3, 0.0, 0.0, 0.0]}, "states": [{"charge": 1, "net_spin_μB": 1, "structure_in_HSE06": {"point_group_within_0.04_Å": "1", "in_words": "One N has 1 Si at 1.78 Å, and lies 0.75 Å from a site of O, which in the perfect crystal has 4 neighbours at a mean 2.28 Å. One Si has 3 O at 1.68 to 1.69 Å and 1 N at 1.78 Å, and lies 0.42 Å from a site of Y, which in the perfect crystal has 6 neighbours at a mean 2.28 Å. The host's other largest moves are O by 0.70 Å, O by 0.45 Å and O by 0.32 Å. The largest moments, in μB, are 0.74 on N.", "nearest_atoms_Å": ["N -0.41 -0.58 -0.54", "Si 0.41 0.58 0.54", "O 1.45 1.55 -0.36", "O -0.44 1.62 1.56", "O 1.41 -0.43 1.44", "O -1.48 -1.03 2.28"]}, "Bader_charges_and_volumes_in_HSE06": "N -1.59 e and 19.5 Å³; Si +3.22 e and 3.2 Å³; the perfect host's O -1.49 e and 16.2 Å³; the perfect host's Y +2.23 e and 12.8 Å³", "elastic_dipole_eV": {"HSE06": [-11.1, -10.2, -8.1, -1.7, 0.6, 1.3], "DD-r²SCAN": [-12.1, -10.9, -8.9, -1.9, 0.7, 1.3], "r²SCAN": [-11.6, -10.6, -8.6, -1.7, 0.5, 1.3]}, "relaxation_volume_Å3": {"HSE06": -10.5, "DD-r²SCAN": -10.9, "r²SCAN": -11.0}, "relaxation_volume_with_the_Fermi_level_at_the_conduction_band_Å3": {"HSE06": -5.9, "DD-r²SCAN": -6.2, "r²SCAN": -6.7}, "slopes_of_the_formation_energy": {"meV_per_%_of_biaxial_strain": {"(0 0 1)": {"HSE06": 134, "DD-r²SCAN": 141, "r²SCAN": 135}, "(0 1 0)": {"HSE06": 93, "DD-r²SCAN": 101, "r²SCAN": 96}, "(1 0 0)": {"HSE06": 74, "DD-r²SCAN": 77, "r²SCAN": 75}}, "meV_per_%_of_strain_under_uniaxial_stress": {"[1 1 0]": {"HSE06": 39, "DD-r²SCAN": 42, "r²SCAN": 39}, "[1 -1 0]": {"HSE06": 69, "DD-r²SCAN": 73, "r²SCAN": 70}, "[1 0 -1]": {"HSE06": 45, "DD-r²SCAN": 49, "r²SCAN": 45}, "[1 0 1]": {"HSE06": 30, "DD-r²SCAN": 33, "r²SCAN": 32}, "[0 1 -1]": {"HSE06": 9, "DD-r²SCAN": 9, "r²SCAN": 10}, "[0 1 1]": {"HSE06": 51, "DD-r²SCAN": 53, "r²SCAN": 51}}}}, {"charge": 0, "net_spin_μB": 0, "structure_in_HSE06": {"point_group_within_0.1_Å": "1", "in_words": "One N has 1 Si at 1.74 Å and 3 Y at 2.43 to 2.48 Å, and lies 0.59 Å from a site of O, which in the perfect crystal has 4 neighbours at a mean 2.28 Å. One Si has 3 O at 1.72 Å and 1 N at 1.74 Å, and lies 0.33 Å from a site of Y, which in the perfect crystal has 6 neighbours at a mean 2.28 Å. The host's other largest moves are O by 0.76 Å, O by 0.52 Å, O by 0.51 Å and O by 0.32 Å.", "nearest_atoms_Å": ["N -0.42 -0.56 -0.52", "Si 0.42 0.56 0.52", "O 1.50 -0.33 1.51", "O 1.49 1.60 -0.33", "O -0.42 1.65 1.55", "Y 0.45 -1.93 -2.32", "Y -2.14 0.35 -2.01", "Y -2.13 -1.94 0.62", "O -1.40 -0.95 2.40", "O -1.41 2.21 -1.24"]}, "Bader_charges_and_volumes_in_HSE06": "N -2.16 e and 20.2 Å³; Si +3.20 e and 3.4 Å³", "elastic_dipole_eV": {"HSE06": [-13.5, -10.7, -10.5, -1.8, -0.1, -0.6], "DD-r²SCAN": [-14.6, -11.7, -11.4, -1.9, -0.2, -0.6], "r²SCAN": [-13.8, -11.0, -10.9, -1.8, -0.2, -0.6]}, "relaxation_volume_Å3": {"HSE06": -12.4, "DD-r²SCAN": -12.9, "r²SCAN": -12.8}, "slopes_of_the_formation_energy": {"meV_per_%_of_biaxial_strain": {"(0 0 1)": {"HSE06": 140, "DD-r²SCAN": 148, "r²SCAN": 139}, "(0 1 0)": {"HSE06": 135, "DD-r²SCAN": 144, "r²SCAN": 136}, "(1 0 0)": {"HSE06": 79, "DD-r²SCAN": 85, "r²SCAN": 80}}, "meV_per_%_of_strain_under_uniaxial_stress": {"[1 1 0]": {"HSE06": 63, "DD-r²SCAN": 67, "r²SCAN": 63}, "[1 -1 0]": {"HSE06": 49, "DD-r²SCAN": 53, "r²SCAN": 49}, "[1 0 -1], [0 1 1]": {"HSE06": 53, "DD-r²SCAN": 56, "r²SCAN": 53}, "[1 0 1]": {"HSE06": 55, "DD-r²SCAN": 60, "r²SCAN": 56}, "[0 1 -1]": {"HSE06": 11, "DD-r²SCAN": 12, "r²SCAN": 10}}}}, {"charge": -2, "net_spin_μB": 0, "structure_in_HSE06": {"point_group_within_0.1_Å": "1", "in_words": "One Si lies between the sites, with 1 N at 1.72 Å and 2 O at 1.73 to 1.75 Å. One N has 1 Si at 1.72 Å and 3 Y at 2.33 to 2.38 Å, and lies 0.28 Å from a site of O, which in the perfect crystal has 4 neighbours at a mean 2.28 Å. A site of Y, which in the perfect crystal has 6 neighbours at a mean 2.28 Å, is empty, with 1 O at 1.80 Å, 1 N at 1.97 Å, 1 O at 2.02 Å and 3 O at 2.67 to 2.80 Å from its middle. The host's other largest moves are O by 0.48 Å, O by 0.47 Å, O by 0.42 Å and O by 0.41 Å.", "nearest_atoms_Å": ["N -0.88 -0.38 -0.62", "Si 0.75 -0.15 -0.17", "O 1.25 1.45 -0.61", "O 1.42 -0.58 1.39", "Y -2.43 0.55 -2.10", "Y -2.44 -1.72 0.51", "Y -0.11 -2.06 -2.13", "O -1.74 2.11 1.84", "O 1.60 2.32 2.28", "O -1.41 -1.21 2.36"]}, "Bader_charges_and_volumes_in_HSE06": "Si +1.90 e and 10.1 Å³; N -2.13 e and 19.3 Å³", "elastic_dipole_eV": {"HSE06": [2.1, 3.5, 2.6, 5.4, -5.5, -3.9], "DD-r²SCAN": [1.8, 3.0, 2.2, 5.6, -5.7, -4.1], "r²SCAN": [1.8, 3.0, 2.2, 5.3, -5.3, -3.9]}, "relaxation_volume_Å3": {"HSE06": 3.0, "DD-r²SCAN": 2.4, "r²SCAN": 2.5}, "relaxation_volume_with_the_Fermi_level_at_the_conduction_band_Å3": {"HSE06": -6.3, "DD-r²SCAN": -6.9, "r²SCAN": -6.2}, "slopes_of_the_formation_energy": {"meV_per_%_of_biaxial_strain": {"(0 0 1)": {"HSE06": -30, "DD-r²SCAN": -26, "r²SCAN": -25}, "(0 1 0)": {"HSE06": -13, "DD-r²SCAN": -10, "r²SCAN": -9}, "(1 0 0)": {"HSE06": -41, "DD-r²SCAN": -35, "r²SCAN": -34}}, "meV_per_%_of_strain_under_uniaxial_stress": {"[1 1 0]": {"HSE06": 34, "DD-r²SCAN": 39, "r²SCAN": 36}, "[1 -1 0]": {"HSE06": -59, "DD-r²SCAN": -60, "r²SCAN": -56}, "[1 0 -1]": {"HSE06": -71, "DD-r²SCAN": -72, "r²SCAN": -67}, "[1 0 1]": {"HSE06": 60, "DD-r²SCAN": 64, "r²SCAN": 59}, "[0 1 -1]": {"HSE06": 49, "DD-r²SCAN": 53, "r²SCAN": 49}, "[0 1 1]": {"HSE06": -81, "DD-r²SCAN": -81, "r²SCAN": -76}}}}], "levels": [{"transition": "(+1/0)", "above_the_valence_band_eV": {"HSE06": 2.33, "DD-r²SCAN": 3.16, "r²SCAN": 1.61}, "growth_of_its_distance_from_the_valence_band_meV_per_GPa": {"HSE06": -12, "DD-r²SCAN": -12, "r²SCAN": -11}, "growth_of_its_distance_from_the_conduction_band_meV_per_GPa": {"HSE06": 41, "DD-r²SCAN": 42, "r²SCAN": 38}}, {"transition": "(0/-2)", "notes": ["These charges' lowest forms are different centres, on unlike sites, along unlike axes or with their parts exchanged. So this level and its shifts hold only if the defect can move from one to the other."], "above_the_valence_band_eV": {"HSE06": 4.91, "DD-r²SCAN": 5.75, "r²SCAN": 4.15}, "growth_of_its_distance_from_the_valence_band_meV_per_GPa": {"HSE06": 48, "DD-r²SCAN": 48, "r²SCAN": 48}, "growth_of_its_distance_from_the_conduction_band_meV_per_GPa": {"HSE06": -19, "DD-r²SCAN": -19, "r²SCAN": -20}}], "agreement_of_the_methods": "Each of the defect's volumes and slopes has 3 methods. Of the 35 that aren't close to zero, they agree on every sign, and their range is a median 8% of the largest size. They agree on the order of the charges' volumes.", "series_in_HSE06": {"hydrostatic_pressure": {"volume_change_%": [-1.5, 0.0, 1.5], "pressure_GPa": [2.31, 0.0, -2.16], "band_gap_eV": [5.75, 5.685, 5.621], "charge_+1": {"change_in_formation_energy_meV": [-154, 0, 138], "the_same_at_the_conduction_band_meV": [-89, 0, 74], "mean_distance_from_N_to_its_1_nearest_Si_Å": [1.774, 1.779, 1.784], "mean_distance_from_Si_to_its_3_nearest_O_Å": [1.682, 1.683, 1.685]}, "charge_0": {"change_in_formation_energy_meV": [-180, 0, 166], "mean_distance_from_N_to_its_1_nearest_Si_Å": [1.731, 1.736, 1.742], "mean_distance_from_Si_to_its_3_nearest_O_Å": [1.718, 1.721, 1.724]}, "charge_-2": {"change_in_formation_energy_meV": [35, 0, -43], "mean_distance_from_Si_to_its_1_nearest_N_Å": [1.709, 1.715, 1.72], "mean_distance_from_N_to_its_1_nearest_Si_Å": [1.709, 1.715, 1.72]}, "(+1/0)_above_the_valence_band_eV": [2.301, 2.328, 2.356], "(0/-2)_between_different_centres_above_the_valence_band_eV": [5.022, 4.914, 4.809]}, "biaxial_strain_on_(0 0 1)_unless_another_is_named": {"strain_%": [-2.0, -1.0, 0.0, 1.0, 2.0], "stress_GPa": [-4.82, -2.34, 0.0, 2.22, 4.31], "volume_change_per_unit_strain": 1.02, "band_gap_eV": [5.732, 5.714, 5.685, 5.617, 5.537], "rise_of_the_valence_top_beyond_its_mean_slope_meV": [33, 13, 0, 23, 56], "charge_+1": {"plane": ["(0 0 1)", "(0 0 1)", null, "(1 0 0)", "(1 0 0)"], "change_in_formation_energy_meV": [-287, -134, 0, 85, 161], "the_same_at_the_conduction_band_meV": [-240, -105, 0, 17, 13], "mean_distance_from_N_to_its_1_nearest_Si_Å": [1.774, 1.777, 1.779, 1.782, 1.785], "mean_distance_from_Si_to_its_3_nearest_O_Å": [1.681, 1.682, 1.683, 1.684, 1.685]}, "charge_0": {"plane": ["(0 0 1)", "(0 0 1)", null, "(1 0 0)", "(1 0 0)"], "change_in_formation_energy_meV": [-319, -150, 0, 69, 117], "mean_distance_from_N_to_its_1_nearest_Si_Å": [1.729, 1.733, 1.736, 1.74, 1.743], "mean_distance_from_Si_to_its_3_nearest_O_Å": [1.716, 1.719, 1.721, 1.722, 1.722]}, "charge_-2": {"plane": ["(0 1 0)", "(0 1 0)", null, "(1 0 0)", "(1 0 0)"], "change_in_formation_energy_meV": [-65, -20, 0, -87, -200], "mean_distance_from_Si_to_its_1_nearest_N_Å": [1.703, 1.709, 1.715, 1.715, 1.715], "mean_distance_from_N_to_its_1_nearest_Si_Å": [1.703, 1.709, 1.715, 1.715, 1.715]}, "(+1/0)_above_the_valence_band_eV": [2.295, 2.312, 2.328, 2.311, 2.283], "(0/-2)_between_different_centres_above_the_valence_band_eV": [5.041, 4.979, 4.914, 4.836, 4.756]}, "uniaxial_stress_along_[1 1 0]_unless_another_is_named": {"strain_%": [-1.0, 0.0, 1.0], "stress_GPa": [-1.86, 0.0, 1.8], "volume_change_per_unit_strain": 0.41, "band_gap_eV": [5.696, 5.685, 5.658], "rise_of_the_valence_top_beyond_its_mean_slope_meV": [5, 0, 8], "charge_+1": {"direction": ["[1 -1 0]", null, "[0 1 -1]"], "change_in_formation_energy_meV": [-70, 0, 12], "the_same_at_the_conduction_band_meV": [-59, 0, -15], "mean_distance_from_N_to_its_1_nearest_Si_Å": [1.778, 1.779, 1.779], "mean_distance_from_Si_to_its_3_nearest_O_Å": [1.683, 1.683, 1.684]}, "charge_0": {"direction": ["[1 1 0]", null, "[0 1 -1]"], "change_in_formation_energy_meV": [-66, 0, 7], "mean_distance_from_N_to_its_1_nearest_Si_Å": [1.735, 1.736, 1.737], "mean_distance_from_Si_to_its_3_nearest_O_Å": [1.72, 1.721, 1.723]}, "charge_-2": {"direction": ["[1 0 1]", null, "[0 1 1]"], "change_in_formation_energy_meV": [-73, 0, -99], "mean_distance_from_Si_to_its_1_nearest_N_Å": [1.71, 1.715, 1.715], "mean_distance_from_N_to_its_1_nearest_Si_Å": [1.71, 1.715, 1.715]}, "(+1/0)_above_the_valence_band_eV": [2.331, 2.328, 2.323], "(0/-2)_between_different_centres_above_the_valence_band_eV": [4.911, 4.914, 4.861]}}, "run_times": ["HSE06 relaxation and search for lower states of the perfect supercell, in the DFT code (160 atoms): 39 s on one H200.", "HSE06 relaxation and search for lower states, in the DFT code, 3 runs (160 atoms): 40 to 42 s each on one H100.", "HSE06 relaxations and searches for lower states under strain of the perfect supercell, in the DFT code, 7 runs (160 atoms): 62 to 134 s each on one H200.", "HSE06 relaxations and searches for lower states under strain of the perfect supercell, in the DFT code, 2 runs (160 atoms): 76 to 123 s each on one H100.", "HSE06 relaxations and searches for lower states under strain, in the DFT code, 3 runs (160 atoms): 276 to 345 s each on one H100.", "DD-r²SCAN relaxation and search for lower states of the perfect supercell, in the DFT code (160 atoms): 51 s on one H200.", "DD-r²SCAN relaxation and search for lower states, in the DFT code, 3 runs (160 atoms): 64 to 67 s each on one H100.", "r²SCAN relaxation and search for lower states of the perfect supercell, in the DFT code (160 atoms): 117 s on 16 vCPUs (AMD EPYC).", "r²SCAN relaxation and search for lower states, in the DFT code, 3 runs (160 atoms): 286 to 575 s each on 16 vCPUs (AMD EPYC 9755)."]}